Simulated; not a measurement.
{"formula": "FrEuF3", "space_group": "Pm-3m", "property": "Bader charges", "method": {"name": "r²SCAN, with Bader's analysis of the density", "program": "our DFT code", "known_error": "In our tests on over 100 crystals, our DFT code's and VASP's mean charges of an element differed by 0.01 e in the median, and by about 0.3 e at most, in perchlorates, where our DFT code's match a calculation with all the electrons."}, "notes": ["A Bader charge is not an oxidation state: in a salt it's usually smaller, and in an alloy it also counts how the atoms share the space.", "Our own script averages the atoms' charges, and gives any maximum of the density on a bond between two like atoms of a non-metal or metalloid to those atoms.", "Electrons between the atoms, as in an electride, count as an atom's unless the density has a maximum there.", "The values leave out spin–orbit coupling.", "The remaining notes are on the crystal's structure and ground state.", "Nearly all the compounds of Fr from which the hull is built are copies of like elements' compounds, so a missing competing phase is likelier than usual.", "r²SCAN can make the volume of a compound of divalent Eu 5% too small.", "r²SCAN can choose the wrong magnetic order in a metal."], "caution": "The crystal's structure or ground state is in some doubt; see the notes after the results.", "structure": {"cell": {"a": 4.802}, "sites": [["Fr", "1a", 0, 0, 0], ["Eu", "1b", 0.5, 0.5, 0.5], ["F", "3c", 0, 0.5, 0.5]], "relaxed_in": "r²SCAN", "starting_structure": "a guess, made by putting other elements into another crystal's structure, with its cell estimated from like compounds, by learned potentials and a fit to DFT's volumes"}, "values": {"mean_charges_e": {"Fr": 0.91, "Eu": 1.69, "F": -0.86}, "mean_basin_volumes_Å3": {"Fr": 40.2, "Eu": 18.5, "F": 17.4}}, "ground_state": {"method": "r²SCAN", "program": "our DFT code", "energy_above_hull_meV_per_atom": 3, "magnetic_order": "ferromagnetic", "kind_of_order_is_decided_in_this_method": false}, "notes_on_the_results": {"notes": ["The remaining notes are on the crystal's structure and ground state.", "The magnetic order is undecided, since the lowest states are too close to rank with confidence.", "r²SCAN puts europium's filled 4f states too high, which often closes a gap, and then makes its magnetic order unreliable. In that functional the crystal's electrons nearly fill whole bands, so the real one may well be a semiconductor.", "Spin–orbit coupling takes the ground state's density of states at the Fermi level from 0.23 to 0.00 per eV per atom."]}, "run_times": {"this_property": ["Our DFT code, r²SCAN single point with Bader charges (5 atoms, 864 k-points, spin-polarised): 39 s on 4 vCPUs (Intel Xeon)."]}}